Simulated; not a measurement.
{"series": "Pairs of Au on a site of Si with a defect between the sites in silicon, at the charge +1", "what_changes": "the partner", "about": "These values are gathered from the members' own records, and the series may have further members that aren't given here. A pair of members is compared in the methods that have both. The methods disagree on it if two put it in opposite orders, each by more than any stated margin, and it's otherwise too close to tell if one is within that margin. Signs are counted likewise. A percentage is null where the mean size is within the margin. Agreement between methods doesn't show that they're right.", "quantities": [{"quantity": "the relaxation volume with the Fermi level tied to the conduction band's edge, in Å³", "methods_and_checks": ["Plane-wave PAW DFT, from supercells' stresses, with each method on its own lattice. Against measurements, and as a share of their mean size, HSE06 missed the volumes of 12 dopants in Si, Ge, GaAs and diamond by 20% on average, the pressure shifts of 16 levels in Si, Ge, GaAs and InP by 19%, and the traceless dipoles of 6 defects in Si and diamond by 26%, with every clear sign right. Most of those levels' shifts are largely the band's own. No other host was checked, and so no oxide or nitride."], "members": [{"member": "an interstitial Cr", "HSE06": 8.2, "DD-r²SCAN": 7.6, "r²SCAN": 6.6}, {"member": "an interstitial F", "HSE06": 12.4, "DD-r²SCAN": 12.3, "r²SCAN": 12.4}, {"member": "an interstitial Fe", "HSE06": 5.8, "DD-r²SCAN": 4.4, "r²SCAN": 3.1}, {"member": "an interstitial H", "HSE06": 3.8, "DD-r²SCAN": 3.7, "r²SCAN": 3.6}, {"member": "an interstitial Li", "HSE06": 7.0, "DD-r²SCAN": 6.9, "r²SCAN": 6.8}, {"member": "an interstitial Mn", "HSE06": 9.5, "DD-r²SCAN": 8.4, "r²SCAN": 6.9}, {"member": "an interstitial Na", "HSE06": 14.1, "DD-r²SCAN": 14.1, "r²SCAN": 14.3}, {"member": "an interstitial O", "HSE06": 10.7, "DD-r²SCAN": 10.6, "r²SCAN": 10.7}, {"member": "an interstitial vanadium", "HSE06": 7.7, "DD-r²SCAN": 7.4, "r²SCAN": 6.7}], "agreement": {"margin": 0.7, "all methods": {"on_each_member's_sign": {"agree": 9, "disagree": 0}, "on_each_pair's_order": {"agree": 29, "disagree": 0, "too_close_to_tell": 7}}, "DD-r²SCAN against HSE06": {"on_each_member's_sign": {"agree": 9, "disagree": 0}, "on_each_pair's_order": {"agree": 32, "disagree": 0, "too_close_to_tell": 4}, "mean_difference": -0.422, "mean_absolute_difference_as_percent_of_the_mean_size": 4.8, "mean_absolute_difference_in_changes_between_members_as_percent_of_their_mean_size": 14.0}, "r²SCAN against HSE06": {"on_each_member's_sign": {"agree": 9, "disagree": 0}, "on_each_pair's_order": {"agree": 29, "disagree": 0, "too_close_to_tell": 7}, "mean_difference": -0.9, "mean_absolute_difference_as_percent_of_the_mean_size": 10.7, "mean_absolute_difference_in_changes_between_members_as_percent_of_their_mean_size": 33.3}}}]}